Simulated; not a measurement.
{"material": "P-3m1 BaMg₂Sb₂(0001) on Pm-3m ScF₃(100)", "family": "junctions of semiconductors and insulators", "design": {"substrate": "ScF3", "film": "BaMg2Sb2", "fit": 1}, "method": "One abrupt interface between two stoichiometric slabs in vacuum, at 0 K, with the film strained to the substrate. Indices are on the axes of each space group's standard setting. Each crystal was relaxed beforehand in r²SCAN+rVV10 in VASP. The learned potential PET-MAD ranked its faces and endings, and with D3 chose the arrangement, and but for magnetic metals and some other magnets set the film's thinning and inner displacements and each slab's far face, which DFT holds as they are. r²SCAN+rVV10 in our DFT code (PAW, 480 eV, dipole correction) relaxed up to 6 Å on each side of the interface, and the same atoms of each slab alone, for up to three pairs of endings. The values are those of the pair with the highest work of separation less the cost of its two cuts, which is the potential's less what the bare slabs gain in DFT. Band edges are those of the unstrained bulk crystals in HSE06, plus any spin–orbit shift from r²SCAN in VASP, lined up by the atoms' potentials in each slab's middle, and followed to the interface along any field there.", "check_against_measurements": {"summary": "The valence offsets were compared with published measurements on 103 pairs, whatever face was measured, and the conduction offsets on 40, many of them derived from measured gaps. They were 0.91 and 0.93 eV off (root mean square). Half of the valence offsets were within 0.38 eV, but 19 missed by over 1 eV, and the worst by 3.9 eV. Sorted afterwards, those with a face that is said to be made neutral by a partly filled plane, or with a warning of a field, did no better than predicting no change, and those with a gap of over 6 eV were about 1.2 eV off. The work and the dipole are unchecked. About a fifth of the library was added after this comparison: most of its magnets, ordered alloys and semimetals, every crystal of over 24 atoms, and those with Pr, Nd or a noble gas.", "properties": {"valence offset": {"bar": "missed, with a mean error in a change of 0.92 eV, against a bar of 0.35 and 1.76 for predicting no change", "least_change_taken_as_resolved": "0.95 eV"}, "conduction offset": {"bar": "missed, with a mean error in a change of 0.70 eV, against a bar of 0.35 and 1.42 for predicting no change", "least_change_taken_as_resolved": "0.95 eV"}}}, "warnings": ["Nothing tests how far the two crystals would react in time, or whether this interface could be grown. Other faces, endings or oxygen contents can give very different values."], "caution": "Some of these results are doubtful; see the notes after them.", "substrate": {"formula": "ScF3", "space_group": "Pm-3m", "lattice_lengths_A": [4.032, 4.032, 4.032], "face": "(100)", "cells_in_the_ending": 2, "outer_planes_before_relaxing": "F, Sc₂F₄ at 2.0 Å", "on_the_relaxed_bare_face": "each element's outermost atom lies at a depth of 0.0 Å for F and 1.8 Å for Sc", "hse06_gap_eV": 8.79, "r2scan_rvv10_gap_without_spin_orbit_coupling_eV": 6.98, "spin_orbit_coupling_included": false, "bare_ionisation_energy_eV": 11.94, "bare_electron_affinity_eV": 3.15}, "film": {"formula": "BaMg2Sb2", "space_group": "P-3m1", "lattice_lengths_A": [4.776, 4.776, 8.149], "face": "(0001)", "cells_in_the_ending": 1, "outer_planes_before_relaxing": "Mg, Sb at 0.9 Å", "on_the_relaxed_bare_face": "each element's outermost atom lies at a depth of 0.0 Å for Mg, 0.6 Å for Sb and 2.9 Å for Ba", "note": "The lattice lengths are the unstrained crystal's, and the bare levels the strained film's.", "hse06_gap_eV": 1.17, "r2scan_rvv10_gap_without_spin_orbit_coupling_eV": 1.16, "spin_orbit_coupling_included": true, "bare_ionisation_energy_eV": 4.13, "bare_electron_affinity_eV": 2.96}, "fit": "5 cells of BaMg₂Sb₂(0001) on 6 of ScF₃(100), with [1-100] along [001], in 97.5 Å² and 195 atoms; the film is strained by +1.3% and −2.5% in the plane and +0.5% along its normal", "values": {"valence_offset_eV": 6.66, "conduction_offset_eV": -0.96, "work_of_separation_J_per_m2": 0.73, "shortest_distance_across_A": 1.88, "interface_dipole_eV": -1.15, "alignment": "straddling (type I), with the lower conduction edge in BaMg₂Sb₂ and the higher valence edge in BaMg₂Sb₂"}, "standard_errors": {}, "definitions": {"valence_offset_eV": "The film's valence edge less the substrate's.", "conduction_offset_eV": "The film's conduction edge less the substrate's.", "work_of_separation_J_per_m2": "The energy to part the interface into two relaxed slabs, with the film still strained.", "shortest_distance_across_A": "The shortest distance between an atom of the substrate and one of the film.", "interface_dipole_eV": "How far joining raises the film's levels against the substrate's, from where a common vacuum level puts them."}, "search": ["the learned potential PET-MAD, with D3's dispersion, relaxed 32 placings, and has a work of separation of 0.90 J/m² for this one", "ScF₃(100) is made neutral by a partly filled outer plane, and ends, before relaxing and in 2 cells of its face, in F, Sc₂F₄ at 2.0 Å", "BaMg₂Sb₂ ends, before relaxing and in one cell of its face, in Mg, Sb at 0.9 Å"], "other_endings": [], "bonding": "shortest distance across 1.88 Å (Mg–F, the film's atom first); contacts within 1.17 times their covalent radii and 0.7 Å of both atoms' shortest: Mg–F 3.1 per nm² at 1.88 Å, Sb–Sc 1.0 per nm² at 3.30 Å", "structure": {"cell_A": [[0.0, 8.063, 0.0], [-12.095, -4.032, 0.0], [0.0, 0.0, 57.6]], "symbols": "F Sc F F Sc F F F F Sc F F Sc F F F F Sc F F Sc F F F F Sc F F Sc F F F F Sc F F Sc F F F F Sc F F Sc F F F F Sc F F Sc F F F F Sc F F Sc F F F F Sc F F Sc F F F F Sc F F Sc F F F F Sc F F Sc F F F F Sc F F Sc F F F F Sc F F Sc F F F F Sc F F Sc F F F F Sc F F Sc F F F Mg Sb Ba Sb Mg Mg Sb Ba Sb Mg Mg Sb Ba Sb Mg Mg Sb Ba Sb Mg Mg Sb Ba Sb Mg Mg Sb Ba Sb Mg Mg Sb Ba Sb Mg Mg Sb Ba Sb Mg Mg Sb Ba Sb Mg Mg Sb Ba Sb Mg Mg Sb Ba Sb Mg Mg Sb Ba Sb Mg Mg Sb Ba Sb Mg Mg Sb Ba Sb Mg Mg Sb Ba Sb Mg", "substrate_atoms": 120, "positions_from_the_learned_potential_A": [[-8.05, 0.03, 6.89], [-8.06, -0.0, 8.72], [-6.1, 4.04, 8.81], [-8.08, -2.07, 8.8], [-8.06, 4.03, 9.02], [-10.03, 4.02, 8.83], [-8.06, 2.06, 8.82], [-8.07, 0.0, 10.92], [-8.06, 4.04, 10.95], [-8.06, -0.0, 12.94], [-6.05, 4.03, 12.94], [-8.06, -2.02, 12.94], [-8.06, 4.03, 12.94], [-10.08, 4.03, 12.94], [-8.06, 2.02, 12.94], [-8.06, -0.0, 14.95], [-8.06, 4.03, 14.95], [-8.06, -0.0, 16.97], [-6.05, 4.03, 16.97], [-8.06, -2.02, 16.97], [-8.06, 4.03, 16.97], [-10.08, 4.03, 16.97], [-8.06, 2.02, 16.97], [-8.06, -0.0, 18.99], [-8.06, 4.03, 18.99], [-8.06, -0.0, 21.0], [-6.05, 4.03, 21.0], [-8.06, -2.02, 21.0], [-8.06, 4.03, 21.0], [-10.08, 4.03, 21.0], [-8.06, 2.02, 21.0], [-7.96, 0.11, 23.08], [-8.1, 3.94, 23.02], [-8.07, -0.02, 25.02], [-6.06, 3.91, 25.02], [-7.99, -2.01, 24.91], [-8.06, 4.0, 24.99], [-10.11, 4.0, 24.98], [-8.08, 1.97, 25.31], [-8.26, 4.34, 26.89], [-12.08, -4.0, 6.89], [-0.0, 8.06, 8.72], [-10.13, 0.01, 8.81], [-0.02, 6.0, 8.8], [-0.0, 4.03, 9.02], [-1.97, 4.02, 8.83], [-12.09, -1.97, 8.82], [-0.01, 0.0, 10.92], [-12.09, 0.01, 10.95], [0.0, 0.0, 12.94], [-10.08, -0.0, 12.94], [-0.0, 6.05, 12.94], [0.0, 4.03, 12.94], [-2.02, 4.03, 12.94], [0.0, 2.02, 12.94], [0.0, 0.0, 14.95], [0.0, 4.03, 14.95], [0.0, 0.0, 16.97], [-10.08, -0.0, 16.97], [-0.0, 6.05, 16.97], [0.0, 4.03, 16.97], [-2.02, 4.03, 16.97], [0.0, 2.02, 16.97], [0.0, 0.0, 18.99], [0.0, 4.03, 18.99], [0.0, 0.0, 21.0], [-10.08, -0.0, 21.0], [-0.0, 6.05, 21.0], [0.0, 4.03, 21.0], [-2.02, 4.03, 21.0], [0.0, 2.02, 21.0], [-0.12, 0.14, 23.07], [-12.06, -0.1, 23.02], [-12.08, 4.02, 25.01], [-10.05, -0.08, 24.98], [-0.04, 6.06, 24.87], [-0.0, 4.01, 24.99], [-2.01, 3.96, 25.01], [-0.02, 1.98, 25.33], [-11.9, 0.36, 26.88], [-4.02, 4.06, 6.89], [-4.03, 4.03, 8.72], [-2.07, 0.01, 8.81], [-4.05, 1.97, 8.8], [-4.03, -0.0, 9.02], [-6.0, -0.01, 8.83], [-4.03, 6.1, 8.82], [-4.04, 4.03, 10.92], [-4.03, 0.01, 10.95], [-4.03, 4.03, 12.94], [-2.02, -0.0, 12.94], [-4.03, 2.02, 12.94], [-4.03, 0.0, 12.94], [-6.05, 0.0, 12.94], [-4.03, 6.05, 12.94], [-4.03, 4.03, 14.95], [-4.03, 0.0, 14.95], [-4.03, 4.03, 16.97], [-2.02, -0.0, 16.97], [-4.03, 2.02, 16.97], [-4.03, 0.0, 16.97], [-6.05, 0.0, 16.97], [-4.03, 6.05, 16.97], [-4.03, 4.03, 18.99], [-4.03, 0.0, 18.99], [-4.03, 4.03, 21.0], [-2.02, -0.0, 21.0], [-4.03, 2.02, 21.0], [-4.03, 0.0, 21.0], [-6.05, 0.0, 21.0], [-4.03, 6.05, 21.0], [-4.04, 3.97, 23.02], [-4.03, 0.02, 23.15], [-4.03, 3.97, 25.0], [-1.99, -0.03, 25.37], [-4.01, 1.95, 25.22], [-4.03, -0.06, 25.14], [-6.06, 0.0, 25.37], [-4.05, 6.02, 25.01], [-4.03, 4.15, 26.94], [-6.44, 3.88, 50.71], [-4.02, 5.19, 50.16], [-4.02, 2.5, 47.84], [-6.44, 3.82, 45.64], [-4.02, 5.14, 44.76], [-6.44, 3.85, 42.75], [-4.02, 5.16, 41.86], [-4.02, 2.48, 39.66], [-6.44, 3.82, 37.45], [-4.02, 5.14, 36.57], [-6.44, 3.85, 34.55], [-4.02, 5.16, 33.67], [-4.02, 2.38, 31.53], [-6.43, 3.77, 29.68], [-4.02, 4.95, 28.65], [-11.28, 3.88, 50.71], [-8.86, -2.87, 50.16], [-8.85, 2.5, 47.84], [-11.28, 3.82, 45.64], [-8.86, -2.93, 44.76], [-11.28, 3.85, 42.75], [-8.86, -2.9, 41.86], [-8.86, 2.48, 39.66], [-11.28, 3.82, 37.45], [-8.86, -2.93, 36.57], [-11.28, 3.85, 34.55], [-8.86, -2.9, 33.67], [-8.96, 2.41, 31.39], [-11.33, 3.81, 28.97], [-8.77, 5.04, 28.56], [-8.86, -0.15, 50.71], [-6.44, 1.16, 50.16], [-6.44, -1.53, 47.84], [-8.86, -0.21, 45.64], [-6.44, 1.11, 44.76], [-8.86, -0.19, 42.75], [-6.44, 1.13, 41.86], [-6.44, -1.56, 39.66], [-8.86, -0.21, 37.45], [-6.44, 1.11, 36.57], [-8.86, -0.19, 34.55], [-6.44, 1.13, 33.67], [-6.42, -1.5, 31.39], [-8.8, -0.22, 28.94], [-6.42, 1.21, 28.61], [-4.02, -0.15, 50.71], [-1.6, 1.16, 50.16], [-1.6, 6.53, 47.84], [-4.02, -0.21, 45.64], [-1.6, 1.11, 44.76], [-4.02, -0.19, 42.75], [-1.6, 1.13, 41.86], [-1.6, 6.51, 39.66], [-4.02, -0.21, 37.45], [-1.6, 1.11, 36.57], [-4.02, -0.19, 34.55], [-1.6, 1.13, 33.67], [-1.62, 6.56, 31.39], [-4.02, -0.25, 28.64], [-1.62, 1.21, 28.62], [-1.6, 3.88, 50.71], [-11.28, 1.16, 50.16], [-11.27, -1.53, 47.84], [-1.6, 3.82, 45.64], [-11.28, 1.11, 44.76], [-1.6, 3.85, 42.75], [-11.28, 1.13, 41.86], [-11.28, -1.56, 39.66], [-1.6, 3.82, 37.45], [-11.28, 1.11, 36.57], [-1.6, 3.85, 34.55], [-11.28, 1.13, 33.67], [-11.18, -1.62, 31.39], [-1.61, 3.77, 29.68], [-11.37, 1.01, 28.56]], "relaxed_positions_A": [[-8.05, 0.03, 6.89], [-8.06, -0.0, 8.72], [-6.1, 4.04, 8.81], [-8.08, -2.07, 8.8], [-8.06, 4.03, 9.02], [-10.03, 4.02, 8.83], [-8.06, 2.06, 8.82], [-8.07, 0.0, 10.92], [-8.06, 4.04, 10.95], [-8.06, 0.0, 12.94], [-6.05, 4.03, 12.94], [-8.06, -2.02, 12.94], [-8.06, 4.03, 12.94], [-10.08, 4.03, 12.94], [-8.06, 2.02, 12.94], [-8.06, 0.0, 14.95], [-8.06, 4.03, 14.95], [-8.06, 0.0, 16.97], [-6.05, 4.03, 16.97], [-8.06, -2.02, 16.97], [-8.06, 4.03, 16.97], [-10.08, 4.03, 16.97], [-8.06, 2.02, 16.97], [-8.06, 0.0, 18.99], [-8.06, 4.03, 18.99], [-8.06, 0.0, 21.0], [-6.05, 4.03, 21.0], [-8.06, -2.02, 21.0], [-8.06, 4.03, 21.0], [-10.08, 4.03, 21.0], [-8.06, 2.02, 21.0], [-7.98, 0.04, 23.05], [-8.07, 3.96, 22.97], [-8.09, -0.06, 25.06], [-6.05, 3.91, 24.95], [-7.99, -2.04, 24.91], [-8.06, 3.97, 24.96], [-10.09, 3.98, 24.85], [-8.07, 1.95, 25.15], [-8.29, 4.22, 26.85], [-12.08, -4.0, 6.89], [-0.0, 8.06, 8.72], [-10.13, 0.01, 8.81], [-0.02, 6.0, 8.8], [-0.0, 4.03, 9.02], [-1.97, 4.02, 8.83], [-12.09, -1.97, 8.82], [-0.01, 0.0, 10.92], [-12.09, 0.01, 10.95], [0.0, 0.0, 12.94], [-10.08, 0.0, 12.94], [0.0, 6.05, 12.94], [0.0, 4.03, 12.94], [-2.02, 4.03, 12.94], [0.0, 2.02, 12.94], [0.0, 0.0, 14.95], [0.0, 4.03, 14.95], [0.0, 0.0, 16.97], [-10.08, 0.0, 16.97], [0.0, 6.05, 16.97], [0.0, 4.03, 16.97], [-2.02, 4.03, 16.97], [0.0, 2.02, 16.97], [0.0, 0.0, 18.99], [0.0, 4.03, 18.99], [0.0, 0.0, 21.0], [-10.08, 0.0, 21.0], [0.0, 6.05, 21.0], [0.0, 4.03, 21.0], [-2.02, 4.03, 21.0], [0.0, 2.02, 21.0], [-0.09, 0.05, 23.05], [-12.09, -0.07, 22.97], [-12.06, 3.97, 25.06], [-10.06, -0.1, 24.85], [-0.02, 6.02, 24.89], [-0.0, 3.97, 24.96], [-2.01, 3.96, 24.94], [-0.03, 1.95, 25.17], [-11.87, 0.21, 26.84], [-4.02, 4.06, 6.89], [-4.03, 4.03, 8.72], [-2.07, 0.01, 8.81], [-4.05, 1.97, 8.8], [-4.03, -0.0, 9.02], [-6.0, -0.01, 8.83], [-4.03, 6.1, 8.82], [-4.04, 4.03, 10.92], [-4.03, 0.01, 10.95], [-4.03, 4.03, 12.94], [-2.02, 0.0, 12.94], [-4.03, 2.02, 12.94], [-4.03, 0.0, 12.94], [-6.05, 0.0, 12.94], [-4.03, 6.05, 12.94], [-4.03, 4.03, 14.95], [-4.03, 0.0, 14.95], [-4.03, 4.03, 16.97], [-2.02, 0.0, 16.97], [-4.03, 2.02, 16.97], [-4.03, 0.0, 16.97], [-6.05, 0.0, 16.97], [-4.03, 6.05, 16.97], [-4.03, 4.03, 18.99], [-4.03, 0.0, 18.99], [-4.03, 4.03, 21.0], [-2.02, 0.0, 21.0], [-4.03, 2.02, 21.0], [-4.03, 0.0, 21.0], [-6.05, 0.0, 21.0], [-4.03, 6.05, 21.0], [-4.03, 3.99, 22.98], [-4.03, -0.0, 23.08], [-4.03, 3.97, 24.98], [-1.99, -0.05, 25.26], [-4.01, 1.94, 25.09], [-4.03, -0.06, 25.15], [-6.07, -0.01, 25.27], [-4.05, 6.01, 24.95], [-4.02, 4.11, 26.9], [-6.45, 3.95, 50.56], [-4.03, 5.26, 50.01], [-4.02, 2.57, 47.69], [-6.44, 3.89, 45.5], [-4.02, 5.21, 44.61], [-6.44, 3.92, 42.6], [-4.02, 5.24, 41.72], [-4.02, 2.55, 39.51], [-6.44, 3.89, 37.31], [-4.02, 5.21, 36.42], [-6.44, 3.92, 34.41], [-4.02, 5.24, 33.52], [-4.02, 2.48, 31.44], [-6.43, 3.85, 29.54], [-4.02, 5.03, 28.54], [-11.28, 3.95, 50.56], [-8.86, -2.8, 50.01], [-8.86, 2.57, 47.69], [-11.28, 3.89, 45.5], [-8.86, -2.85, 44.61], [-11.28, 3.92, 42.6], [-8.86, -2.83, 41.72], [-8.86, 2.55, 39.51], [-11.28, 3.89, 37.31], [-8.86, -2.85, 36.42], [-11.28, 3.92, 34.41], [-8.86, -2.83, 33.52], [-8.92, 2.47, 31.3], [-11.38, 3.89, 28.63], [-8.77, 5.11, 28.43], [-8.87, -0.08, 50.56], [-6.44, 1.23, 50.01], [-6.44, -1.46, 47.69], [-8.86, -0.14, 45.5], [-6.44, 1.18, 44.61], [-8.86, -0.11, 42.6], [-6.44, 1.21, 41.72], [-6.44, -1.48, 39.51], [-8.86, -0.14, 37.31], [-6.44, 1.18, 36.42], [-8.86, -0.11, 34.41], [-6.44, 1.21, 33.52], [-6.44, -1.44, 31.3], [-8.76, -0.14, 28.62], [-6.39, 1.32, 28.44], [-4.03, -0.08, 50.56], [-1.61, 1.23, 50.01], [-1.6, 6.61, 47.69], [-4.02, -0.14, 45.5], [-1.6, 1.18, 44.61], [-4.02, -0.11, 42.6], [-1.6, 1.21, 41.72], [-1.6, 6.58, 39.51], [-4.02, -0.14, 37.31], [-1.6, 1.18, 36.42], [-4.02, -0.11, 34.41], [-1.6, 1.21, 33.52], [-1.61, 6.63, 31.3], [-4.02, -0.17, 28.45], [-1.66, 1.32, 28.45], [-1.61, 3.95, 50.56], [-11.28, 1.23, 50.01], [-11.28, -1.46, 47.69], [-1.6, 3.89, 45.5], [-11.28, 1.18, 44.61], [-1.6, 3.92, 42.6], [-11.28, 1.21, 41.72], [-11.28, -1.48, 39.51], [-1.6, 3.89, 37.31], [-11.28, 1.18, 36.42], [-1.6, 3.92, 34.41], [-11.28, 1.21, 33.52], [-11.22, -1.56, 31.3], [-1.62, 3.85, 29.54], [-11.37, 1.08, 28.43]], "largest_force_eV_per_A": 0.076}, "notes_on_the_results": {"warnings": ["ScF₃'s bare levels, and so the dipole, are those of its partly filled plane, and may be far from a real surface's. So may the line-up, where the crystals hardly bond.", "The joined cell has rearranged, moving an atom of F in ScF₃ by 4.0 Å, and another search could end elsewhere."]}, "run_times": ["structure search with the learned potential PET-MAD and D3 (195 atoms): 398 s on 16 vCPUs (AMD EPYC).", "r²SCAN+rVV10 potentials and edges of a bulk crystal in our DFT code, 2 runs (4 to 5 atoms): 6 s each on 16 vCPUs (AMD EPYC).", "HSE06 band edges of a bulk crystal in our DFT code, 2 runs (4 to 5 atoms): 5 to 8 s each on 16 vCPUs (AMD EPYC).", "r²SCAN+rVV10 relaxation of a slab in our DFT code, 3 runs (75 to 195 atoms): 39 to 1,460 s each on 16 vCPUs (AMD EPYC).", "r²SCAN+rVV10 single point of a slab in our DFT code, 3 runs (75 to 195 atoms): 70 to 998 s each on 16 vCPUs (AMD EPYC, Intel Xeon)."]}